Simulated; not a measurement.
{"solid": "VBr2", "about": "A crystal that was calculated as a possible film or rival in conductors' atomic layer deposition. It may be unstable, or no solid at these temperatures. It was relaxed from a database's structure, with no shaking. No other forms were searched, so this needn't be the lowest or the usual one.", "method": "Plane-wave PAW DFT, with no Hubbard U or spin–orbit coupling. rev-vdW-DF2 made the structures, and the other functionals are single points on those. Each energy had a search for lower electronic states, and is extrapolated to no smearing. optB88-vdW is close kin to rev-vdW-DF2, so their agreement shows little, and RPBE has no dispersion, which leaves layered and molecular crystals strained or unbound. Every functional's thermal terms come from rev-vdW-DF2's harmonic phonons (by phonopy), at a fixed volume, with no electronic, magnetic or configurational entropy. Melting, sublimation and other changes of phase are ignored.", "lab_check": "This sort of solid hasn't been checked against measurements here.", "formation_in_eV_an_atom": {"from": "solid V and Br₂ as an ideal gas at 1 bar", "static_energy": {"rev-vdW-DF2": -1.057, "r²SCAN+rVV10": -1.5, "optB88-vdW": -1.164, "RPBE": -0.864}, "agreement_on_that": "The methods agree on the sign, and range over 0.64 eV an atom, or 55% of their mean.", "enthalpy_at_298_K": {"rev-vdW-DF2": -1.044, "r²SCAN+rVV10": -1.487, "optB88-vdW": -1.151, "RPBE": -0.851}, "free_energy_at_200_°C": {"rev-vdW-DF2": -0.776, "r²SCAN+rVV10": -1.22, "optB88-vdW": -0.884, "RPBE": -0.583}, "free_energy_at_300_°C": {"rev-vdW-DF2": -0.722, "r²SCAN+rVV10": -1.165, "optB88-vdW": -0.829, "RPBE": -0.529}, "free_energy_at_400_°C": {"rev-vdW-DF2": -0.668, "r²SCAN+rVV10": -1.112, "optB88-vdW": -0.775, "RPBE": -0.475}}, "in_rev-vdW-DF2": {"space_group": "C2/m (12)", "begun_in": "P-3m1", "volume_in_Å³_an_atom": 24.94, "shortest_distances_in_Å": {"Br–V": 2.617}, "structure": {"cell": {"a_Å": 7.195, "b_Å": 7.336, "c_Å": 3.792, "alpha": 75.022, "beta": 74.723, "gamma": 51.358}, "fractional_positions": "V 0.0000 0.0000 0.0000; Br 0.2867 0.9538 0.3798; Br 0.2133 0.5462 0.1202; V 0.5000 0.5000 0.5000; Br 0.7867 0.4538 0.8798; Br 0.7133 0.0462 0.6202"}, "phonons": {"atoms_in_the_supercell": 30, "highest_in_cm⁻¹_with_no_LO–TO_splitting": 252, "zero_point_energy_in_eV_an_atom": 0.027, "entropy_at_298_K_in_J/K_a_mole_of_formula_units": 112.4}}, "Kohn–Sham_gap_in_eV_on_the_k-mesh,_which_can_miss_the_band_edges_or_a_crossing": {"rev-vdW-DF2": 1.1, "r²SCAN+rVV10": 2.23, "optB88-vdW": 1.22, "RPBE": 1.29}, "moments_in_μB": {"rev-vdW-DF2": {"largest_on_an_atom": 2.6, "net_a_formula_unit": 0.0}, "r²SCAN+rVV10": {"largest_on_an_atom": 2.66, "net_a_formula_unit": 0.0}, "optB88-vdW": {"largest_on_an_atom": 2.6, "net_a_formula_unit": 0.0}, "RPBE": {"largest_on_an_atom": 2.61, "net_a_formula_unit": 0.0}}, "doubts": ["Only collinear magnetic orders that fit this cell were searched. Without a U these functionals describe such a salt's open d shells poorly."], "run_times": ["rev-vdW-DF2 relaxation of a crystal, 2 runs (6 atoms): 21 s each on 16 vCPUs (AMD EPYC, Intel Xeon).", "rev-vdW-DF2 single point, with a search for lower electronic states, 2 runs (6 atoms): 38 to 44 s each on 16 vCPUs (Intel Xeon).", "r²SCAN+rVV10 single point, with a search for lower electronic states (6 atoms): 16 s on 16 vCPUs (AMD EPYC).", "optB88-vdW single point, with a search for lower electronic states (6 atoms): 31 s on 16 vCPUs (Intel Xeon).", "RPBE single point, with a search for lower electronic states (6 atoms): 26 s on 16 vCPUs (Intel Xeon).", "rev-vdW-DF2 forces for phonopy's finite displacements, in the DFT code (30 atoms): 133 s on 16 vCPUs (AMD EPYC)."]}